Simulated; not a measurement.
{"formula": "La6MgGe2Se14", "space_group": "P3", "property": "effective masses", "method": {"name": "r²SCAN+rVV10 without spin–orbit coupling or phonons, as the bare bands' conductivity masses, averaged over each edge's carriers at 300 K", "program": "The DFT code and BoltzTraP2 26.3.1", "known_error": "In our tests against HSE06 with spin–orbit coupling, r²SCAN's mean masses were 8% off for the electrons of 12 semiconductors and 13% off for the holes of nine, which were mostly too light."}, "notes": ["A carrier's mass is the harmonic mean over directions.", "The distance to the next band is the least at one k-point, among the states within 0.1 eV of the edge.", "Coordinates of k are in the reciprocal axes of the conventional cell.", "The remaining notes are on the crystal's structure and ground state.", "The gap in r²SCAN+rVV10 is typically 20 to 30% too narrow, by our tests."], "structure": {"cell": {"a": 10.759, "c": 6.089}, "sites": [["La", "3d", 0.1294, 0.3574, 0], ["La", "3d", 0.3571, 0.2267, 0.4944], ["Mg", "1a", 0, 0, 0.7634], ["Ge", "1b", "1/3", "2/3", 0.4156], ["Ge", "1c", "2/3", "1/3", 0.9076], ["Se", "1b", "1/3", "2/3", 0.7956], ["Se", "1c", "2/3", "1/3", 0.2884], ["Se", "3d", 0.0915, 0.2482, 0.524], ["Se", "3d", 0.1016, 0.5823, 0.2638], ["Se", "3d", 0.2481, 0.159, 0.0045], ["Se", "3d", 0.5199, 0.1012, 0.758]], "relaxed_in": "r²SCAN+rVV10", "starting_structure": "a guess, made by putting other elements into another crystal's structure, and relaxing or resizing it with learned potentials"}, "values": {"electron_mass_mₑ": 0.88, "electron_masses_by_direction_mₑ": {"in the ab plane": 1.6, "along c": 0.47}, "electron_density_of_states_mass_mₑ": 1.5, "effective_density_of_conduction_states_at_300_K_per_cm3": 4.6e+19, "conduction_bottom_at": "near k = (0, 0, 0.36)", "distance_to_the_next_conduction_band_eV": 0.29, "hole_mass_mₑ": 0.62, "hole_masses_by_direction_mₑ": {"in the ab plane": 1.3, "along c": 0.3}, "hole_density_of_states_mass_mₑ": 0.72, "effective_density_of_valence_states_at_300_K_per_cm3": 1.5e+19, "valence_top_at": "Γ", "distance_to_the_next_valence_band_eV": 0.08}, "ground_state": {"method": "r²SCAN+rVV10", "program": "dft", "energy_above_hull_meV_per_atom": 0, "magnetic_order": "none"}, "run_times": {"this_property": ["r²SCAN+rVV10 single point with band energies, 6 runs (23 atoms, 18 k-points): from 17 s (bands at 22 k-points) to 3.8 min (bands at 320 k-points) on 16 vCPUs (AMD EPYC), summing to 15 min.", "r²SCAN+rVV10 single point with band energies (23 atoms, 18 k-points, bands at 1 k-point): 26 s on 4 vCPUs (AMD EPYC).", "BoltzTraP2, band interpolation and Boltzmann transport (23 atoms, 7 bands, 605 irreducible k-points): 15 s on 4 vCPUs (Intel Xeon).", "Together these used 4.0 vCPU-hours."]}}